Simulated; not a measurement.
{"material": "Fd-3m SrPd₂(110) on Fm-3m CeO₂(110)", "family": "metals on semiconductors and insulators", "design": {"substrate": "CeO2", "film": "SrPd2", "fit": 1}, "method": "One abrupt interface between two stoichiometric slabs in vacuum, at 0 K, with the film strained to the substrate. Indices are on the axes of each space group's standard setting. Each crystal was relaxed beforehand in r²SCAN+rVV10 in VASP. The learned potential PET-MAD ranked its faces and endings, and with D3 chose the arrangement, and but for magnetic metals and some other magnets set the film's thinning and inner displacements and each slab's far face, which DFT holds as they are. r²SCAN+rVV10 in our DFT code (PAW, 480 eV, dipole correction) relaxed up to 6 Å on each side of the interface, and the same atoms of each slab alone, for up to three pairs of endings. The values are those of the pair with the highest work of separation less the cost of its two cuts, which is the potential's less what the bare slabs gain in DFT. Band edges are those of the unstrained bulk crystals in HSE06, plus any spin–orbit shift from r²SCAN in VASP, lined up by the atoms' potentials in each slab's middle, and followed to the interface along any field there.", "check_against_measurements": {"summary": "The barriers were compared with published measurements on 249 pairs, whatever face was measured and with a pair's two barriers related by its measured gap, and were 0.45 eV off for electrons and 0.53 for holes (root mean square), with the largest misses on wide gaps. Their differences between two substrates under one metal beat predicting none, though for electrons only narrowly without the gaps of over 5 eV, but those between two metals on one substrate didn't: they were 0.44 eV off against 0.38, though 70% of those measured at 0.2 eV or more had the right sign. The works were compared with those of 62 pairs, mostly from liquid drops on ceramics or glass and then raised by 28% (the median by which the solid metals' calculated surface energies exceed their liquids' measured surface tensions), and were 0.76 J/m² too high on average, most of all on nitrides, SiC and diamond, and their differences were worse than predicting none (1.04 against 0.54 J/m²). The dipole is unchecked. Where two metals' barriers were calculated to differ by 0.65 eV or more, the measured difference was typically a third of that, so a ranking of metals is the calculation's, and may not hold in real contacts. The 25 electron barriers that were calculated at 0.6 eV or less, with 1.5 eV or more for holes, were 0.5 eV too low on average. About a fifth of the library was added after this comparison: most of its magnets, ordered alloys and semimetals, every crystal of over 24 atoms, and those with Pr, Nd or a noble gas. Eleven electron barriers with those metals, seven of them Cr's, were then 0.77 eV off, or 0.43 without Cr on BN, which was 2.2 eV too low. Three more were stopped unfinished.", "properties": {"electron barrier": {"bar": "missed, with an error in a change of substrate of 0.63 eV, against a bar of 0.40 and 1.31 for predicting no change", "least_change_taken_as_resolved": "0.65 eV"}, "hole barrier": {"bar": "missed, with an error in a change of substrate of 0.80 eV, against a bar of 0.40 and 1.71 for predicting no change", "least_change_taken_as_resolved": "0.8 eV"}}, "failed": {"a barrier's change between two metals on one substrate": "an error of 0.44 eV, against a bar of 0.40 and 0.38 for predicting no change", "work of separation": "an error in a change of 1.04 J/m², against a bar of 0.45 and 0.54 for predicting no change"}}, "known_limit": "Against measurements of liquid metals on crystals with a gap, this method's works of separation did worse than predicting no change. They are those of ideal, clean faces, and can be many times the measured ones, above all on diamond, SiC and nitrides.", "warnings": ["Nothing tests how far the two crystals would react in time, or whether this interface could be grown. Other faces, endings or oxygen contents can give very different values."], "caution": "Some of these results are doubtful; see the notes after them.", "substrate": {"formula": "CeO2", "space_group": "Fm-3m", "lattice_lengths_A": [5.422, 5.422, 5.422], "face": "(110)", "cells_in_the_ending": 1, "outer_planes_before_relaxing": "CeO₂, CeO₂ at 1.9 Å", "on_the_relaxed_bare_face": "each element's outermost atom lies at a depth of 0.0 Å for O and 0.1 Å for Ce", "hse06_gap_eV": 3.48, "r2scan_rvv10_gap_without_spin_orbit_coupling_eV": 2.23, "spin_orbit_coupling_included": true, "bare_ionisation_energy_eV": 6.05, "bare_electron_affinity_eV": 2.57}, "film": {"formula": "SrPd2", "space_group": "Fd-3m", "lattice_lengths_A": [7.834, 7.834, 7.834], "face": "(110)", "cells_in_the_ending": 1, "outer_planes_before_relaxing": "Pd, Sr₂Pd₂ at 1.4 Å, Pd₂ at 2.8 Å (the cut goes through a plane of Pd₂, and leaves it partly filled, with Pd)", "on_the_relaxed_bare_face": "each element's outermost atom lies at a depth of 0.0 Å for Pd and 0.9 Å for Sr", "note": "The lattice lengths are the unstrained crystal's, and the bare levels the strained film's.", "bare_work_function_eV": 3.52}, "fit": "1 cell of SrPd₂(110) on 2 of CeO₂(110), with [1-10] along [001], in 41.6 Å² and 90 atoms; the film is strained by −2.1% and −2.1% in the plane and +2.4% along its normal", "values": {"electron_barrier_eV": 0.74, "hole_barrier_eV": 2.74, "work_of_separation_J_per_m2": 1.87, "shortest_distance_across_A": 2.23, "interface_dipole_eV": 0.21}, "standard_errors": {"electron_barrier_eV": 0.2, "hole_barrier_eV": 0.2, "interface_dipole_eV": 0.2}, "definitions": {"electron_barrier_eV": "The substrate's conduction edge less the Fermi level.", "hole_barrier_eV": "The Fermi level less the substrate's valence edge.", "work_of_separation_J_per_m2": "The energy to part the interface into two relaxed slabs, with the film still strained.", "shortest_distance_across_A": "The shortest distance between an atom of the substrate and one of the film.", "interface_dipole_eV": "How far joining raises the film's levels against the substrate's, from where a common vacuum level puts them.", "standard_errors": "Rough allowances for tied endings, a field in a slab, charge in r²SCAN's bands or a semimetal's gap on the k-mesh. They aren't statistical, and leave out the method's own error."}, "search": ["the learned potential PET-MAD, with D3's dispersion, relaxed 30 placings of 3 pairs of endings, and has a work of separation of 2.06 J/m² for this one", "CeO₂ ends, before relaxing and in one cell of its face, in CeO₂, CeO₂ at 1.9 Å", "SrPd₂ ends, before relaxing and in one cell of its face, in Pd, Sr₂Pd₂ at 1.4 Å, Pd₂ at 2.8 Å (the cut goes through a plane of Pd₂, and leaves it partly filled, with Pd)"], "other_endings": ["in the same DFT with SrPd₂ ending in Sr₂Pd₂, Pd₂ at 1.4 Å, Sr₂Pd₂ at 2.8 Å, which ranks 0.23 J/m² behind: electron barrier 0.74 eV, hole barrier 2.74 eV, dipole −0.45 eV and work of separation 1.68 J/m², with a bare work function of 2.86 eV for SrPd₂ and Sr–O nearest across (its joined cell's furthest atom, of O, moved 1.93 Å; less sure, for charge in r²SCAN's own bands, a rearranged joined cell and the start of a reaction or of mixing)", "in the same DFT with SrPd₂ ending in Pd₂, Sr₂Pd₂ at 1.4 Å, Pd₂ at 2.8 Å, which ranks 0.25 J/m² behind: electron barrier 0.75 eV, hole barrier 2.72 eV, dipole +0.54 eV and work of separation 1.66 J/m², with a bare work function of 3.86 eV for SrPd₂ and Pd–O nearest across (its joined cell's furthest atom, of Sr, moved 0.56 Å; less sure, for charge in r²SCAN's own bands)"], "bonding": "shortest distance across 2.23 Å (Pd–O, the film's atom first); contacts within 1.17 times their covalent radii and 0.7 Å of both atoms' shortest: Pd–O 4.8 per nm² at 2.23–2.27 Å, Sr–O 9.6 per nm² at 2.35–2.44 Å, Pd–Ce 4.8 per nm² at 3.30–3.48 Å", "structure": {"cell_A": [[0.0, 5.422, 0.0], [-7.668, 0.0, 0.0], [0.0, 0.0, 46.08]], "symbols": "Ce O O Ce O O Ce O O Ce O O Ce O O Ce O O Ce O O Ce O O Ce O O Ce O O Ce O O Ce O O Ce O O Ce O O Ce O O Ce O O Ce O O Ce O O Ce O O Ce O O Pd Sr Sr Pd Pd Pd Pd Sr Sr Pd Pd Pd Pd Sr Sr Pd Pd Pd Pd Sr Sr Pd Pd Pd Pd Sr Sr Pd Pd Pd", "substrate_atoms": 60, "positions_from_the_learned_potential_A": [[-1.92, 2.71, 6.83], [-3.84, 3.99, 6.71], [-7.67, 1.42, 6.7], [-3.83, 5.42, 8.47], [-1.91, 1.36, 8.58], [-1.92, 4.06, 8.58], [-1.92, 2.71, 10.54], [-3.84, 4.06, 10.49], [-3.83, 1.35, 10.49], [-0.0, 0.0, 12.4], [-1.92, 1.36, 12.4], [-1.92, 4.07, 12.4], [-1.92, 2.71, 14.32], [-0.0, 4.07, 14.32], [-3.83, 1.36, 14.32], [-3.83, 0.0, 16.24], [-1.92, 1.36, 16.24], [-1.92, 4.07, 16.24], [-1.92, 2.71, 18.15], [-3.83, 4.07, 18.15], [-0.0, 1.36, 18.15], [-3.82, 0.01, 20.01], [-1.9, 1.36, 20.06], [-1.89, 4.08, 20.17], [-1.89, 2.77, 22.02], [-3.94, 4.09, 22.05], [-3.8, 1.41, 21.93], [-3.79, 0.06, 23.71], [-2.0, 1.42, 24.02], [-1.9, 4.19, 23.92], [-5.75, 2.71, 6.83], [-0.01, 3.99, 6.71], [-3.83, 1.42, 6.7], [-7.67, 5.42, 8.47], [-5.75, 1.36, 8.58], [-5.75, 4.06, 8.58], [-5.75, 2.71, 10.54], [-0.0, 4.06, 10.49], [-7.67, 1.35, 10.49], [-3.83, 0.0, 12.4], [-5.75, 1.36, 12.4], [-5.75, 4.07, 12.4], [-5.75, 2.71, 14.32], [-3.83, 4.07, 14.32], [0.0, 1.36, 14.32], [0.0, 0.0, 16.24], [-5.75, 1.36, 16.24], [-5.75, 4.07, 16.24], [-5.75, 2.71, 18.15], [0.0, 4.07, 18.15], [-3.83, 1.36, 18.15], [-0.01, 0.01, 20.04], [-5.78, 1.34, 20.11], [-5.77, 4.04, 20.07], [-5.78, 2.65, 21.92], [-7.48, 4.12, 22.23], [-0.08, 1.39, 22.05], [-0.14, 0.15, 24.0], [-5.77, 1.23, 23.94], [-4.51, 4.11, 25.18], [-5.97, 2.67, 39.38], [-2.86, 2.67, 38.51], [-5.24, 5.38, 38.41], [-0.27, 1.3, 38.02], [-0.27, 4.04, 38.02], [-2.27, 5.38, 36.85], [-5.95, 2.67, 36.73], [-6.93, 5.38, 35.36], [-1.27, 2.67, 35.38], [-4.08, 4.03, 35.39], [-4.08, 1.31, 35.39], [-6.01, 2.67, 33.97], [-2.17, 5.38, 33.97], [-3.11, 2.67, 32.56], [-5.07, 5.38, 32.56], [-0.26, 1.31, 32.56], [-0.26, 4.02, 32.55], [-2.18, 5.38, 31.18], [-6.02, 2.67, 31.17], [-7.0, 5.39, 29.81], [-1.37, 2.67, 29.55], [-4.09, 4.04, 29.79], [-4.09, 1.32, 29.8], [-5.96, 2.67, 28.41], [-2.14, 5.39, 28.35], [-2.53, 2.88, 25.87], [-5.03, 5.39, 27.08], [-0.2, 1.27, 27.01], [-0.12, 4.07, 27.05], [-6.01, 2.56, 25.66]], "relaxed_positions_A": [[-1.92, 2.71, 6.83], [-3.84, 3.99, 6.71], [-7.67, 1.42, 6.7], [-3.83, 5.42, 8.47], [-1.91, 1.36, 8.58], [-1.92, 4.06, 8.58], [-1.92, 2.71, 10.54], [-3.84, 4.06, 10.49], [-3.83, 1.35, 10.49], [0.0, 0.0, 12.4], [-1.92, 1.36, 12.4], [-1.92, 4.07, 12.4], [-1.92, 2.71, 14.32], [0.0, 4.07, 14.32], [-3.83, 1.36, 14.32], [-3.83, 0.0, 16.24], [-1.92, 1.36, 16.24], [-1.92, 4.07, 16.24], [-1.92, 2.71, 18.15], [-3.83, 4.07, 18.15], [0.0, 1.36, 18.15], [-3.82, 0.01, 20.02], [-1.9, 1.37, 20.06], [-1.88, 4.09, 20.17], [-1.89, 2.78, 22.03], [-3.94, 4.09, 22.05], [-3.79, 1.41, 21.93], [-3.78, 0.08, 23.72], [-1.98, 1.45, 24.03], [-1.89, 4.21, 23.92], [-5.75, 2.71, 6.83], [-0.01, 3.99, 6.71], [-3.83, 1.42, 6.7], [-7.67, 5.42, 8.47], [-5.75, 1.36, 8.58], [-5.75, 4.06, 8.58], [-5.75, 2.71, 10.54], [-0.0, 4.06, 10.49], [-7.67, 1.35, 10.49], [-3.83, 0.0, 12.4], [-5.75, 1.36, 12.4], [-5.75, 4.07, 12.4], [-5.75, 2.71, 14.32], [-3.83, 4.07, 14.32], [0.0, 1.36, 14.32], [0.0, 0.0, 16.24], [-5.75, 1.36, 16.24], [-5.75, 4.07, 16.24], [-5.75, 2.71, 18.15], [0.0, 4.07, 18.15], [-3.83, 1.36, 18.15], [0.0, 0.01, 20.06], [-5.77, 1.33, 20.11], [-5.77, 4.03, 20.07], [-5.76, 2.65, 21.93], [-7.46, 4.13, 22.24], [-0.07, 1.39, 22.05], [-0.13, 0.16, 23.97], [-5.75, 1.26, 23.92], [-4.52, 4.14, 25.19], [-6.02, 2.67, 39.45], [-2.92, 2.67, 38.58], [-5.29, 5.38, 38.48], [-0.32, 1.3, 38.09], [-0.32, 4.04, 38.09], [-2.32, 5.38, 36.92], [-6.0, 2.67, 36.8], [-6.98, 5.38, 35.44], [-1.32, 2.67, 35.46], [-4.13, 4.03, 35.46], [-4.13, 1.31, 35.46], [-6.06, 2.67, 34.04], [-2.23, 5.38, 34.05], [-3.17, 2.67, 32.63], [-5.12, 5.38, 32.63], [-0.31, 1.31, 32.63], [-0.31, 4.02, 32.63], [-2.22, 5.37, 31.24], [-6.08, 2.67, 31.24], [-7.04, 5.39, 29.86], [-1.42, 2.67, 29.61], [-4.15, 4.03, 29.86], [-4.15, 1.31, 29.87], [-6.02, 2.67, 28.47], [-2.22, 5.39, 28.41], [-2.54, 2.9, 25.87], [-5.07, 5.38, 27.11], [-0.27, 1.28, 27.07], [-0.19, 4.08, 27.1], [-6.08, 2.58, 25.69]], "largest_force_eV_per_A": 0.026}, "notes_on_the_results": {"warnings": ["The Fermi level has reached r²SCAN's own conduction band, whose carriers hold it back, so the barriers are less sure. The edges are read just behind the relaxed atoms.", "The joined cell has rearranged, moving an atom of O in CeO₂ by 1.8 Å and an atom of Sr in SrPd₂ by 1.3 Å, and another search could end elsewhere.", "The crystals have begun to react or mix, and the values include that. These atoms have lost at least half of their shortest bonds to their own crystal, and are bonded to the other: 1 O of CeO₂ (from Ce to Pd)."]}, "run_times": ["structure search with the learned potential PET-MAD and D3 (90 atoms): 241 s on 16 vCPUs (AMD EPYC).", "r²SCAN+rVV10 potentials and edges of a bulk crystal in our DFT code (3 atoms): 14 s on 16 vCPUs (AMD EPYC).", "HSE06 band edges of a bulk crystal in our DFT code (3 atoms): 74 s on 16 vCPUs (AMD EPYC).", "r²SCAN+rVV10 relaxation of a slab in our DFT code, 4 runs (60 to 90 atoms): 239 to 2,222 s each on 16 vCPUs (AMD EPYC, Intel Xeon).", "r²SCAN+rVV10 single point of a slab in our DFT code, 4 runs (60 to 90 atoms): 198 to 2,514 s each on 16 vCPUs (AMD EPYC).", "r²SCAN+rVV10 relaxation of a slab in our DFT code, 3 runs (30 atoms): 39 to 58 s each on 16 vCPUs (AMD EPYC).", "r²SCAN+rVV10 single point of a slab in our DFT code, 3 runs (30 atoms): 39 to 45 s each on 16 vCPUs (AMD EPYC, Intel Xeon)."]}